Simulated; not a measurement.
{"title": "O dissolved in Nb, between its sites and at its vacancies", "series": ["Light impurities in Nb, at vacancies", "Light impurities in Nb, between the sites", "O in elemental metals, at vacancies", "O in elemental metals, between the sites"], "method": "Plane-wave PAW DFT in VASP 6.6.1, in a neutral periodic cell of the ideal crystal, of fixed size, with no spin–orbit coupling. The supercells have no spin, though PBEsol tested the guest's main structures for a moment. The learned potentials PET-OMat-S 1.0 and PET-MAD-S 1.6 proposed structures and shaped the optimiser's steps, and give none of the values. r²SCAN relaxed them with quicker settings: a coarse 2×2×2 k-mesh, a smearing of 0.2 eV, a cutoff of 400 eV, and softer PAW datasets, some with fewer semicore shells. Those also gave the guest's force constants, by central differences with the host held still. Its final energies are single points at 500 eV, with the recommended or harder datasets, on a 4×4×4 mesh in the coarse mesh's density (Harris's energy), extrapolated from a smearing of 0.1 eV to none. For those each structure was given any symmetry that it had within 0.1 Å, and stretched to those datasets' lattice, which was relaxed at 800 eV. r²SCAN+rVV10, PBEsol and RPBE gave single points at those structures on the coarse mesh, stretched to each one's own lattice (for r²SCAN+rVV10 only to first order, by the pressure), and take r²SCAN's correction for the mesh and its force constants. Each relaxed its own gases and elements.", "search": "Each potential relaxed the guest from starts all over the crystal and within 2.8 Å of each vacancy, and shook the lowest forms. r²SCAN screened the unlike low ones by single points, and relaxed the likeliest. A lower form can be missed, and the guest meets no other defect or guest. Twenty random cases were searched again, harder and from another seed but with the same potentials. They gave no lower interstitial, and one trap that was 0.04 eV lower. ", "definitions": "A solution energy is that of putting one guest atom in the crystal, in the lowest form found, and is positive where that costs energy. It's static unless it has the zero-point energies, of the guest and the gas alone. At a vacancy the guest may take the empty site or lie beside it, and the removed atom joins the host. A binding energy is that gained when an interstitial guest meets a vacancy that is already there. A solubility is the guests per host atom in equilibrium with 1 bar of each named gas, for an ideal gas and guests that don't meet. Above about −2 it only says how far the guest's activity must fall for the solution to be dilute, and any compound that the guest forms with the host would cap it. Values at a temperature count the guest's own harmonic vibrations and its equivalent places, but not the host's vibrations, expansion, melting or changes of phase, which can be worth a decade or two. A relaxation volume is the defect's swelling of the crystal at a fixed shape: the rise in the cell's pressure times its volume, over the bulk modulus for an even scaling of the perfect crystal. A free crystal's can differ much where the crystal is anisotropic or its atoms shift under pressure, and a small one even in sign. The strain energy is roughly what the even swelling would release, and hasn't been taken off.", "known_errors": "The main method was set against measurements of B, C, N or O in metals, few of which are the metals of chips: 4 heats of solution were off by 35% on average (0.32 eV, at worst 0.76, and 1 too high), and their changes between hosts by 29%, with the right sign in 3 of the 3 large ones; 3 heats of solution under −2 eV were off by 3% on average (0.18 eV, at worst 0.25, and 2 too high), and their changes between hosts by 15%, with the right sign in 2 of the 2 large ones; 3 solubilities were off by 1.6 decades on average (at worst 1.6, and 1 too high). That missed our marks for the heats of solution. Any other quantity here is unchecked. In tests, a still finer mesh moved solution and binding energies by up to 0.07 eV (6%) in eight cases, harder datasets at 600 eV by up to 0.04 eV (1%) in six, and a self-consistent density moved five solution energies by up to 0.03 eV (1%). Seventeen metals' vacancies were within 3% of a second program's. The fine mesh's own correction can be 0.6 eV (20 to 60%), so the other methods, which borrow it, aren't wholly independent. The cell's size wasn't tested. Relaxation volumes come from the coarse mesh, and were up to 12% off for five interstitials, and probably about 20% for copper's vacancy, though one doubtful test gave 50%.", "host": {"name": "Nb", "structure": "body-centred cubic", "space_group": "Im-3m (229)", "r²SCAN lattice constants, Å": [3.302, 3.302, 3.302], "r²SCAN bulk modulus, under a uniform stretch with no relaxation, GPa": 174, "supercell": "108 sites, about 14 Å or more from their images"}, "forms": {"as an interstitial": {"solution energy, eV": {"from O₂ gas": {"static": {"r²SCAN": -4.33, "r²SCAN+rVV10": -4.45, "PBEsol": -4.01, "RPBE": -3.4}, "with zero-point energies": {"r²SCAN": -4.3, "r²SCAN+rVV10": -4.42, "PBEsol": -3.98, "RPBE": -3.37}}, "from H₂O, leaving H₂": {"static": {"r²SCAN": -1.85, "r²SCAN+rVV10": -1.96, "PBEsol": -1.38, "RPBE": -1.04}, "with zero-point energies": {"r²SCAN": -2.07, "r²SCAN+rVV10": -2.18, "PBEsol": -1.6, "RPBE": -1.25}}}, "agreement": "r²SCAN, r²SCAN+rVV10, PBEsol and RPBE put the static solution energy from O₂ gas from -4.45 to -3.40 eV, a spread of 24% of r²SCAN's value.", "log₁₀ of the solubility in this form": {"under O₂": {"100 °C": {"r²SCAN": 54.1, "r²SCAN+rVV10": 55.7, "PBEsol": 49.8, "RPBE": 41.5}, "400 °C": {"r²SCAN": 28.2, "r²SCAN+rVV10": 29.0, "PBEsol": 25.8, "RPBE": 21.2}, "800 °C": {"r²SCAN": 16.2, "r²SCAN+rVV10": 16.7, "PBEsol": 14.7, "RPBE": 11.8}}, "under H₂O and H₂": {"100 °C": {"r²SCAN": 25.9, "r²SCAN+rVV10": 27.4, "PBEsol": 19.5, "RPBE": 14.8}, "400 °C": {"r²SCAN": 13.7, "r²SCAN+rVV10": 14.5, "PBEsol": 10.1, "RPBE": 7.5}, "800 °C": {"r²SCAN": 8.2, "r²SCAN+rVV10": 8.7, "PBEsol": 5.9, "RPBE": 4.3}}}, "r²SCAN's lowest form": {"form": "The guest lies 1.66 Å from the nearest site, which is one of Nb.", "guest's nearest atoms' distances, Å": {"Nb": [2.07, 2.07, 2.28, 2.28, 2.28, 2.28]}, "guest's Bader charge, e": -1.38, "guest's Bader volume, Å³": 8.9, "quanta of the guest's vibrations, meV": [42, 42, 78], "relaxation volume, Å³": 7.1, "strain energy of the fixed cell, eV": 0.01, "atoms around the guest (x y z from it, Å)": "Nb -2.07 0.00 0.00; Nb 2.07 0.00 0.00; Nb 0.00 -1.61 -1.61; Nb 0.00 1.61 -1.61; Nb 0.00 -1.61 1.61; Nb 0.00 1.61 1.61; Nb 1.68 0.00 -3.31; Nb 1.68 -3.31 0.00"}}, "at a vacancy": {"lone vacancy's formation energy, eV": {"r²SCAN": 2.85, "r²SCAN+rVV10": 2.96, "PBEsol": 2.91, "RPBE": 2.66}, "solution energy, with the making of the vacancy, eV": {"from O₂ gas": {"static": {"r²SCAN": -2.24, "r²SCAN+rVV10": -2.26, "PBEsol": -1.96, "RPBE": -1.54}, "with zero-point energies": {"r²SCAN": -2.21, "r²SCAN+rVV10": -2.23, "PBEsol": -1.93, "RPBE": -1.52}}, "from H₂O, leaving H₂": {"static": {"r²SCAN": 0.25, "r²SCAN+rVV10": 0.23, "PBEsol": 0.68, "RPBE": 0.82}, "with zero-point energies": {"r²SCAN": 0.02, "r²SCAN+rVV10": 0.0, "PBEsol": 0.45, "RPBE": 0.6}}}, "binding energy, eV": {"static": {"r²SCAN": 0.75, "r²SCAN+rVV10": 0.77, "PBEsol": 0.85, "RPBE": 0.81}, "with zero-point energies": {"r²SCAN": 0.75, "r²SCAN+rVV10": 0.78, "PBEsol": 0.86, "RPBE": 0.81}}, "agreement": "r²SCAN, r²SCAN+rVV10, PBEsol and RPBE put the static binding energy from 0.75 to 0.85 eV, a spread of 13% of r²SCAN's value.", "log₁₀ of the vacancies per host atom that would trap half of the guests": {"100 °C": {"r²SCAN": -10.5, "r²SCAN+rVV10": -10.8, "PBEsol": -11.9, "RPBE": -11.2}, "400 °C": {"r²SCAN": -5.9, "r²SCAN+rVV10": -6.1, "PBEsol": -6.7, "RPBE": -6.4}, "800 °C": {"r²SCAN": -3.8, "r²SCAN+rVV10": -3.9, "PBEsol": -4.3, "RPBE": -4.1}}, "log₁₀ of the solubility in this form, with vacancies in equilibrium": {"under O₂": {"100 °C": {"r²SCAN": 26.2, "r²SCAN+rVV10": 26.5, "PBEsol": 22.4, "RPBE": 16.8}, "400 °C": {"r²SCAN": 12.8, "r²SCAN+rVV10": 13.0, "PBEsol": 10.7, "RPBE": 7.6}, "800 °C": {"r²SCAN": 6.7, "r²SCAN+rVV10": 6.8, "PBEsol": 5.4, "RPBE": 3.4}}, "under H₂O and H₂": {"100 °C": {"r²SCAN": -2.1, "r²SCAN+rVV10": -1.8, "PBEsol": -7.9, "RPBE": -10.0}, "400 °C": {"r²SCAN": -1.7, "r²SCAN+rVV10": -1.5, "PBEsol": -4.9, "RPBE": -6.1}, "800 °C": {"r²SCAN": -1.4, "r²SCAN+rVV10": -1.3, "PBEsol": -3.4, "RPBE": -4.1}}}, "in r²SCAN": {"form": "The guest lies 1.61 Å from the nearest site, which is one of Nb. Site with no atom of its own within 0.7 Å: Nb (1.6 Å from the guest).", "guest's nearest atoms' distances, Å": {"Nb": [2.14, 2.18, 2.18, 2.18, 2.18]}, "guest's Bader charge, e": -1.33, "guest's Bader volume, Å³": 10.2, "quanta of the guest's vibrations, meV": [51, 51, 52], "relaxation volume, Å³": -3.8, "strain energy of the fixed cell, eV": 0.0, "atoms around the guest (x y z from it, Å)": "Nb 2.14 0.00 0.00; Nb 0.04 1.54 -1.54; Nb 0.04 -1.54 1.54; Nb 0.04 1.54 1.54; Nb 0.04 -1.54 -1.54; Nb -1.60 3.34 0.00; Nb -1.60 0.00 3.34; Nb -1.60 0.00 -3.34"}}}, "run_times": ["a perfect crystal, relaxed in r²SCAN in VASP, 3 runs (1 atoms): 56 to 108 s each on 32 vCPUs (AMD EPYC).", "a perfect crystal, relaxed in PBEsol in VASP, 2 runs (1 atoms): 35 to 43 s each on 32 vCPUs (AMD EPYC, Intel Xeon).", "a perfect crystal, relaxed in RPBE in VASP, 2 runs (1 atoms): 41 to 53 s each on 32 vCPUs (AMD EPYC).", "a perfect crystal, relaxed in r²SCAN+rVV10 in VASP, 2 runs (1 atoms): 99 to 102 s each on 32 vCPUs (AMD EPYC).", "a reference gas, relaxed in r²SCAN in VASP, with its vibrations, 3 runs (2 to 3 atoms): 197 to 478 s each on 16 vCPUs (AMD EPYC).", "a reference gas, relaxed in PBEsol in VASP, with its vibrations, 3 runs (2 to 3 atoms): 195 to 297 s each on 16 vCPUs (AMD EPYC, Intel Xeon).", "a reference gas, relaxed in RPBE in VASP, with its vibrations, 3 runs (2 to 3 atoms): 90 to 297 s each on 16 vCPUs (AMD EPYC, Intel Xeon).", "a reference gas, relaxed in r²SCAN+rVV10 in VASP, with its vibrations, 3 runs (2 to 3 atoms): 550 to 1,077 s each on 16 vCPUs (AMD EPYC).", "single points in r²SCAN and r²SCAN+rVV10 in VASP, with Bader charges by critic2, and r²SCAN's levels on the fine mesh, 5 runs (107 to 109 atoms): 5,884 to 13,766 s each on 32 vCPUs (AMD EPYC, Intel Xeon).", "a PBEsol single point in VASP, on the coarse mesh, 5 runs (107 to 109 atoms): 1,476 to 2,318 s each on 16 vCPUs (AMD EPYC, Intel Xeon).", "a RPBE single point in VASP, on the coarse mesh, 5 runs (107 to 109 atoms): 1,837 to 2,395 s each on 16 vCPUs (AMD EPYC, Intel Xeon).", "a search for forms and paths with the learned potential PET-OMat-S 1.0, which only proposes structures (109 atoms): 323 s on 8 vCPUs (AMD EPYC).", "a search for forms and paths with the learned potential PET-MAD-S 1.6, which only proposes structures (109 atoms): 508 s on 8 vCPUs (AMD EPYC).", "the choice of the next runs, with any further paths from the learned potential PET-OMat-S 1.0, 3 runs: 2 to 3 s each on 4 vCPUs (AMD EPYC, Intel Xeon).", "a r²SCAN single point in VASP, to screen a proposed structure, 5 runs (108 to 109 atoms): 2,375 to 6,774 s each on 16 vCPUs (AMD EPYC).", "a r²SCAN relaxation in VASP, with the guest's force constants, 2 runs (108 to 109 atoms): 5,323 to 7,053 s each on 32 vCPUs (AMD EPYC).", "a r²SCAN search for a saddle in VASP, with the guest's force constants and a descent to its ends (109 atoms): 8,551 s on 32 vCPUs (AMD EPYC).", "PBEsol single points in VASP, with and without spin, 3 runs (108 to 109 atoms): 4,089 to 5,393 s each on 16 vCPUs (AMD EPYC).", "a search for single sites' forms with the learned potential PET-MAD-S 1.6, which only proposes structures (107 atoms): 222 s on 4 vCPUs (AMD EPYC).", "a search for single sites' forms with the learned potential PET-OMat-S 1.0, which only proposes structures (107 atoms): 150 s on 4 vCPUs (AMD EPYC).", "a r²SCAN relaxation in VASP (107 atoms): 2,747 s on 32 vCPUs (Intel Xeon).", "a search for the guest's forms at a vacancy with the learned potential PET-OMat-S 1.0, which only proposes structures (108 atoms): 175 s on 8 vCPUs (AMD EPYC).", "a search for the guest's forms at a vacancy with the learned potential PET-MAD-S 1.6, which only proposes structures (108 atoms): 226 s on 8 vCPUs (AMD EPYC)."]}